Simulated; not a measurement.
{"series": "Core-level shifts of the host's atoms around a guest on a site of Sn next to a vacancy of O in rutile SnO₂", "what_changes": "the guest and the charge, and with them at times the shape or the kind of site", "about": "These values are gathered from the members' own records, and the series may have further members that aren't given here. A pair of members is compared in the methods that have both. The methods disagree on it if two put it in opposite orders, each by more than any stated margin, and it's otherwise too close to tell if one is within that margin. Signs are counted likewise. A percentage is null where the mean size is within the margin. Agreement between methods doesn't show that they're right.", "quantities": [{"quantity": "the O 1s shift of any O that is bonded to H, or else of the defect's own O, or else of the one whose bonds it changes most, or if our count of bonds finds none, of the one within 5.5 Å that has the largest initial-state shift, against its own site in the perfect crystal (or, if it's on none, the mean of the sites), in eV", "methods_and_checks": ["Each is a ΔSCF shift in VASP, with a whole core hole, on r²SCAN's structure in a cell of 120 sites, and is positive for a higher binding energy. A small v is a vacancy. This method missed its lab check: r²SCAN's shifts of hosts' atoms were a mean 56% off those measured for the same bonds at surfaces, at interfaces and in films, mostly too large at charged defects and too small at neutral ones, and its shifts of guests were 89% off. That of Si–H in silicon had the wrong sign, and no metal's line was checked."], "members": [{"member": "Al_Sn–v_O(+1)", "note": "The O is on or near a site of its own, 1.8 Å from the nearest part of the defect, and has 1 Al at 1.77 Å and 2 Sn at 2.05 Å.", "r²SCAN": 0.26, "HSE06": 0.25, "PBEsol": 0.27}, {"member": "Ga_Sn–v_O(+1)", "note": "The O is on or near a site of its own, 2.0 Å from the nearest part of the defect, and has 1 Ga at 1.98 Å and 2 Sn at 2.06 to 2.07 Å.", "r²SCAN": 0.03, "HSE06": 0.03, "PBEsol": 0.05}, {"member": "In_Sn–v_O(+1)", "note": "The O is on or near a site of its own, 2.1 Å from the nearest part of the defect, and has 2 Sn at 1.99 to 2.12 Å and 1 In at 2.09 Å.", "r²SCAN": 0.51, "HSE06": 0.54, "PBEsol": 0.5}, {"member": "Sb_Sn–v_O(+1)", "note": "The O is on or near a site of its own, 2.1 Å from the nearest part of the defect, and has 2 Sn at 2.04 to 2.07 Å and 1 Sb at 2.13 Å.", "r²SCAN": 0.18, "HSE06": 0.16, "PBEsol": 0.23}, {"member": "Zn_Sn–v_O(0)", "note": "The O is on or near a site of its own, 2.1 Å from the nearest part of the defect, and has 2 Sn at 2.00 to 2.02 Å and 1 Zn at 2.10 Å. Another O's initial-state shift in r²SCAN is the other way, +0.47 eV against this one's -0.85.", "r²SCAN": -0.89, "HSE06": -0.91, "PBEsol": -0.8}], "agreement": {"margin": 0.1, "all methods": {"on_each_member's_sign": {"agree": 4, "disagree": 0, "too_close_to_tell": 1}, "on_each_pair's_order": {"agree": 9, "disagree": 0, "too_close_to_tell": 1}}, "HSE06 against r²SCAN": {"on_each_member's_sign": {"agree": 4, "disagree": 0, "too_close_to_tell": 1}, "on_each_pair's_order": {"agree": 9, "disagree": 0, "too_close_to_tell": 1}, "mean_difference": -0.004, "mean_absolute_difference_as_percent_of_the_mean_size": 4.3, "mean_absolute_difference_in_changes_between_members_as_percent_of_their_mean_size": 4.0}, "PBEsol against r²SCAN": {"on_each_member's_sign": {"agree": 4, "disagree": 0, "too_close_to_tell": 1}, "on_each_pair's_order": {"agree": 9, "disagree": 0, "too_close_to_tell": 1}, "mean_difference": 0.032, "mean_absolute_difference_as_percent_of_the_mean_size": 9.6, "mean_absolute_difference_in_changes_between_members_as_percent_of_their_mean_size": 7.9}}}, {"quantity": "the Sn 3d shift of the defect's own Sn, or else of the one whose bonds it changes most, or if our count of bonds finds none, of the one within 5.5 Å that has the largest initial-state shift, against its own site in the perfect crystal (or, if it's on none, the mean of the sites), in eV", "methods_and_checks": ["Each is a ΔSCF shift in VASP, with a whole core hole, on r²SCAN's structure in a cell of 120 sites, and is positive for a higher binding energy. A small v is a vacancy. This method missed its lab check: r²SCAN's shifts of hosts' atoms were a mean 56% off those measured for the same bonds at surfaces, at interfaces and in films, mostly too large at charged defects and too small at neutral ones, and its shifts of guests were 89% off. That of Si–H in silicon had the wrong sign, and no metal's line was checked."], "members": [{"member": "Al_Sn–v_O(+1)", "note": "The Sn is on or near a site of its own, 2.3 Å from the nearest part of the defect, and has 5 O at 1.97 to 2.04 Å.", "r²SCAN": 0.88, "HSE06": 0.93, "PBEsol": 0.82}, {"member": "Ga_Sn–v_O(+1)", "note": "The Sn is on or near a site of its own, 2.3 Å from the nearest part of the defect, and has 5 O at 1.97 to 2.04 Å.", "r²SCAN": 0.88, "HSE06": 0.93, "PBEsol": 0.82}, {"member": "In_Sn–v_O(+1)", "note": "The Sn is on or near a site of its own, 2.3 Å from the nearest part of the defect, and has 5 O at 1.95 to 2.04 Å.", "r²SCAN": 0.83, "HSE06": 0.87, "PBEsol": 0.78}, {"member": "Sb_Sn–v_O(+1)", "note": "The Sn is on or near a site of its own, 2.2 Å from the nearest part of the defect, and has 5 O at 2.00 to 2.07 Å.", "r²SCAN": 0.51, "HSE06": 0.57, "PBEsol": 0.52}, {"member": "Zn_Sn–v_O(0)", "note": "The Sn is on or near a site of its own, 2.3 Å from the nearest part of the defect, and has 5 O at 1.95 to 2.04 Å. Another Sn's initial-state shift in r²SCAN is the other way, -0.48 eV against this one's +0.62.", "r²SCAN": 0.56, "HSE06": 0.61, "PBEsol": 0.52}], "agreement": {"margin": 0.1, "all methods": {"on_each_member's_sign": {"agree": 5, "disagree": 0}, "on_each_pair's_order": {"agree": 6, "disagree": 0, "too_close_to_tell": 4}}, "HSE06 against r²SCAN": {"on_each_member's_sign": {"agree": 5, "disagree": 0}, "on_each_pair's_order": {"agree": 6, "disagree": 0, "too_close_to_tell": 4}, "mean_difference": 0.05, "mean_absolute_difference_as_percent_of_the_mean_size": 6.8, "mean_absolute_difference_in_changes_between_members_as_percent_of_their_mean_size": 3.8}, "PBEsol against r²SCAN": {"on_each_member's_sign": {"agree": 5, "disagree": 0}, "on_each_pair's_order": {"agree": 6, "disagree": 0, "too_close_to_tell": 4}, "mean_difference": -0.04, "mean_absolute_difference_as_percent_of_the_mean_size": 6.0, "mean_absolute_difference_in_changes_between_members_as_percent_of_their_mean_size": 15.1}}}]}